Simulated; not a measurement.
{"formula": "Ta7In", "space_group": "Cmmm", "property": "plasma frequency and Fermi velocity", "method": {"name": "r²SCAN", "program": "The DFT code and BoltzTraP2 26.3.1", "known_error": "In our tests on 28 metals, its plasma frequencies missed the measured ones by 13% in the median and were mostly too high, most of all in the magnets Fe and FeSn, at 1.7 and 2.6 times the measured."}, "notes": ["BoltzTraP2 interpolated the bands from 1526 irreducible k-points. The sums over the Fermi surface are at 300 K, without spin–orbit coupling. The plasma frequency is Drude's, unscreened. All electrons are taken to have one mean free path λ, which isn't calculated. Correlations that make electrons heavier are left out."], "structure": {"cell": {"a": 6.612, "b": 13.126, "c": 3.395}, "sites": [["Ta", "2a", 0, 0, 0], ["Ta", "4i", 0, 0.2564, 0], ["Ta", "8q", 0.2315, 0.13, 0.5], ["In", "2b", 0.5, 0, 0]], "relaxed_in": "r²SCAN", "starting_structure": "a guess, made by putting other elements into another crystal's structure, and relaxing or resizing it with learned potentials"}, "values": {"plasma_frequency_eV": 4.22, "rms_fermi_velocity_1e5_m_per_s": 4.22, "resistivity_times_mean_free_path_1e-16_ohm_m2": 12.2, "lowest_plasma_frequency_eV": 3.44, "highest_plasma_frequency_eV": 5.42, "resistivity_times_mean_free_path_along_best_axis_1e-16_ohm_m2": 7.7, "resistivity_times_mean_free_path_along_worst_axis_1e-16_ohm_m2": 17.3}, "ground_state": {"method": "r²SCAN", "program": "dft", "energy_above_hull_meV_per_atom": 0, "magnetic_order": "none"}, "notes_on_the_results": {"notes": ["The plasma frequency is 5.42 eV along c, 3.48 along b and 3.44 along a, with a root mean square of 4.22.", "The resistivity times λ is 7.70 × 10⁻¹⁶ Ω m² along c, 17.0 along a and 17.3 along b, with a harmonic mean of 12.2."]}, "run_times": {"this_property": ["r²SCAN single point with band energies (8 atoms, 288 k-points, bands at 92 k-points): 17 s on 4 vCPUs (AMD EPYC).", "r²SCAN single point with band energies, 6 runs (8 atoms, 288 k-points): from 8 s (bands at 320 k-points) to 22 s (bands at 1,526 k-points) on 16 vCPUs (AMD EPYC), summing to 74 s.", "BoltzTraP2, band interpolation and Boltzmann transport, 4 runs (8 atoms, 9 bands): from 4 s (92 irreducible k-points) to 13 s (1,526 irreducible k-points) on 4 vCPUs (Intel Xeon), summing to 26 s.", "Together these used 23 vCPU-minutes."]}}